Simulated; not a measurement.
{"series": "Diffusion of P in place of Si, with one Si vacancy, along grain boundaries of TiSi2 (C54)", "what_changes": "the boundary", "about": "These values are gathered from the members' own records, and the series may have further members that aren't given here. A pair of members is compared in the methods that have both. The methods disagree on it if two put it in opposite orders, each by more than any stated margin, and it's otherwise too close to tell if one is within that margin. Signs are counted likewise. A percentage is null where the mean size is within the margin. Agreement between methods doesn't show that they're right.", "quantities": [{"quantity": "migration barrier in the easiest direction, in eV", "methods_and_checks": ["r²SCAN forms and saddles in the DFT code, from a learned potential's search, with the other methods as single points on those structures, scaled to their own lattices. They're at 0 K, with one defect in a small periodic cell. Each migration barrier counts from the lowest state in its own cell, so a boundary that binds the mover can have a higher one than the crystal and still carry more. A migration barrier leaves out the cost of forming the defect. Antisites weren't sought beside a guest, while one of the host's own defects stands for any small group that was found with that atom less or more. Too few measurements could be compared to pass or fail our migration barriers in conducting compounds. The mean error of r²SCAN was 1.56 eV for 3 loosely measured activation energies of guests in films of TiN (205% of their size, with all of ours too high). Such measurements disagree widely, and a film may have open gaps between its grains."], "members": [{"member": "(011) twin boundary", "r²SCAN": 0.99, "PBEsol": 0.97, "RPBE": 0.95}, {"member": "(101) twin boundary", "r²SCAN": 1.85, "PBEsol": 1.8, "RPBE": 1.66}, {"member": "(131) twin boundary", "r²SCAN": 1.59, "PBEsol": 1.59, "RPBE": 1.47}, {"member": "(113) twin boundary", "r²SCAN": 1.3, "PBEsol": 1.39, "RPBE": 1.18}], "agreement": {"margin": 0.05, "all methods": {"on_each_member's_sign": {"agree": 4, "disagree": 0}, "on_each_pair's_order": {"agree": 6, "disagree": 0}}, "PBEsol against r²SCAN": {"on_each_member's_sign": {"agree": 4, "disagree": 0}, "on_each_pair's_order": {"agree": 6, "disagree": 0}, "mean_difference": 0.005, "mean_absolute_difference_as_percent_of_the_mean_size": 2.8, "mean_absolute_difference_in_changes_between_members_as_percent_of_their_mean_size": 15.3}, "RPBE against r²SCAN": {"on_each_member's_sign": {"agree": 4, "disagree": 0}, "on_each_pair's_order": {"agree": 6, "disagree": 0}, "mean_difference": -0.118, "mean_absolute_difference_as_percent_of_the_mean_size": 8.2, "mean_absolute_difference_in_changes_between_members_as_percent_of_their_mean_size": 15.7}}}, {"quantity": "segregation energy of the lowest state, in eV (negative where it's bound)", "methods_and_checks": ["r²SCAN forms and saddles in the DFT code, from a learned potential's search, with the other methods as single points on those structures, scaled to their own lattices. They're at 0 K, with one defect in a small periodic cell. Each migration barrier counts from the lowest state in its own cell, so a boundary that binds the mover can have a higher one than the crystal and still carry more. A migration barrier leaves out the cost of forming the defect. Antisites weren't sought beside a guest, while one of the host's own defects stands for any small group that was found with that atom less or more. Too few measurements could be compared to pass or fail our migration barriers in conducting compounds. The mean error of r²SCAN was 1.56 eV for 3 loosely measured activation energies of guests in films of TiN (205% of their size, with all of ours too high). Such measurements disagree widely, and a film may have open gaps between its grains. "], "members": [{"member": "(011) twin boundary", "r²SCAN": -0.44, "PBEsol": -0.44, "RPBE": -0.42}, {"member": "(101) twin boundary", "r²SCAN": -1.31, "PBEsol": -1.27, "RPBE": -1.16}, {"member": "(131) twin boundary", "r²SCAN": -1.41, "PBEsol": -1.31, "RPBE": -1.25}, {"member": "(113) twin boundary", "r²SCAN": -1.76, "PBEsol": -1.94, "RPBE": -1.66}], "agreement": {"margin": 0.05, "all methods": {"on_each_member's_sign": {"agree": 4, "disagree": 0}, "on_each_pair's_order": {"agree": 5, "disagree": 0, "too_close_to_tell": 1}}, "PBEsol against r²SCAN": {"on_each_member's_sign": {"agree": 4, "disagree": 0}, "on_each_pair's_order": {"agree": 5, "disagree": 0, "too_close_to_tell": 1}, "mean_difference": -0.01, "mean_absolute_difference_as_percent_of_the_mean_size": 6.5, "mean_absolute_difference_in_changes_between_members_as_percent_of_their_mean_size": 21.7}, "RPBE against r²SCAN": {"on_each_member's_sign": {"agree": 4, "disagree": 0}, "on_each_pair's_order": {"agree": 6, "disagree": 0}, "mean_difference": 0.108, "mean_absolute_difference_as_percent_of_the_mean_size": 8.7, "mean_absolute_difference_in_changes_between_members_as_percent_of_their_mean_size": 11.6}}}, {"quantity": "migration barrier in the easiest direction less the perfect crystal's, in eV", "methods_and_checks": ["r²SCAN forms and saddles in the DFT code, from a learned potential's search, with the other methods as single points on those structures, scaled to their own lattices. They're at 0 K, with one defect in a small periodic cell. Each migration barrier counts from the lowest state in its own cell, so a boundary that binds the mover can have a higher one than the crystal and still carry more. A migration barrier leaves out the cost of forming the defect. Antisites weren't sought beside a guest, while one of the host's own defects stands for any small group that was found with that atom less or more. Too few measurements could be compared to pass or fail our migration barriers in conducting compounds. The mean error of r²SCAN was 1.56 eV for 3 loosely measured activation energies of guests in films of TiN (205% of their size, with all of ours too high). Such measurements disagree widely, and a film may have open gaps between its grains."], "members": [{"member": "(011) twin boundary", "r²SCAN": 0.38, "PBEsol": 0.3, "RPBE": 0.34}, {"member": "(101) twin boundary", "r²SCAN": 1.24, "PBEsol": 1.14, "RPBE": 1.06}, {"member": "(131) twin boundary", "r²SCAN": 0.97, "PBEsol": 0.93, "RPBE": 0.86}, {"member": "(113) twin boundary", "r²SCAN": 0.68, "PBEsol": 0.72, "RPBE": 0.58}], "agreement": {"margin": 0.05, "all methods": {"on_each_member's_sign": {"agree": 4, "disagree": 0}, "on_each_pair's_order": {"agree": 6, "disagree": 0}}, "PBEsol against r²SCAN": {"on_each_member's_sign": {"agree": 4, "disagree": 0}, "on_each_pair's_order": {"agree": 6, "disagree": 0}, "mean_difference": -0.045, "mean_absolute_difference_as_percent_of_the_mean_size": 8.0, "mean_absolute_difference_in_changes_between_members_as_percent_of_their_mean_size": 16.0}, "RPBE against r²SCAN": {"on_each_member's_sign": {"agree": 4, "disagree": 0}, "on_each_pair's_order": {"agree": 6, "disagree": 0}, "mean_difference": -0.107, "mean_absolute_difference_as_percent_of_the_mean_size": 13.1, "mean_absolute_difference_in_changes_between_members_as_percent_of_their_mean_size": 15.0}}}, {"quantity": "activation energy of that mover's dilute flux in the easiest direction less the perfect crystal's, in eV (with the segregation energy counted)", "methods_and_checks": ["r²SCAN forms and saddles in the DFT code, from a learned potential's search, with the other methods as single points on those structures, scaled to their own lattices. They're at 0 K, with one defect in a small periodic cell. Each migration barrier counts from the lowest state in its own cell, so a boundary that binds the mover can have a higher one than the crystal and still carry more. A migration barrier leaves out the cost of forming the defect. Antisites weren't sought beside a guest, while one of the host's own defects stands for any small group that was found with that atom less or more. Too few measurements could be compared to pass or fail our migration barriers in conducting compounds. The mean error of r²SCAN was 1.56 eV for 3 loosely measured activation energies of guests in films of TiN (205% of their size, with all of ours too high). Such measurements disagree widely, and a film may have open gaps between its grains. "], "members": [{"member": "(011) twin boundary", "r²SCAN": -0.06, "PBEsol": -0.14, "RPBE": -0.08}, {"member": "(101) twin boundary", "r²SCAN": -0.07, "PBEsol": -0.13, "RPBE": -0.11}, {"member": "(131) twin boundary", "r²SCAN": -0.43, "PBEsol": -0.38, "RPBE": -0.38}, {"member": "(113) twin boundary", "r²SCAN": -1.08, "PBEsol": -1.21, "RPBE": -1.08}], "agreement": {"margin": 0.05, "all methods": {"on_each_member's_sign": {"agree": 4, "disagree": 0}, "on_each_pair's_order": {"agree": 5, "disagree": 0, "too_close_to_tell": 1}}, "PBEsol against r²SCAN": {"on_each_member's_sign": {"agree": 4, "disagree": 0}, "on_each_pair's_order": {"agree": 5, "disagree": 0, "too_close_to_tell": 1}, "mean_difference": -0.055, "mean_absolute_difference_as_percent_of_the_mean_size": 19.5, "mean_absolute_difference_in_changes_between_members_as_percent_of_their_mean_size": 16.4}, "RPBE against r²SCAN": {"on_each_member's_sign": {"agree": 4, "disagree": 0}, "on_each_pair's_order": {"agree": 5, "disagree": 0, "too_close_to_tell": 1}, "mean_difference": -0.0025, "mean_absolute_difference_as_percent_of_the_mean_size": 6.7, "mean_absolute_difference_in_changes_between_members_as_percent_of_their_mean_size": 8.5}}}]}